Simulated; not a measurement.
{"series": "Adsorption of GaMe3 on GaN(10-10)", "what_changes": "how the surface is ended", "about": "These values are gathered from the members' own records, and the series may have further members that aren't given here. A pair of members is compared in the methods that have both. The methods disagree on it if two put it in opposite orders, each by more than any stated margin, and it's otherwise too close to tell if one is within that margin. Signs are counted likewise. A percentage is null where the mean size is within the margin. Agreement between methods doesn't show that they're right.", "quantities": [{"quantity": "adsorption energy, in eV", "methods_and_checks": ["Plane-wave PAW DFT, with one adsorbate in a periodic slab's cell. A learned potential proposed the poses, r²SCAN+rVV10 relaxed the best, and the other functionals took its lowest structure, which they relaxed again on metals and left as it was elsewhere, so another form may be lower in them. Each value is for the lowest structure found in which the adsorbate stays whole, counted from the clean slab and the free adsorbate, and is negative for binding. A member that reacted in every start, or in effect in its lowest structure, is missing. Reactions weren't searched for and no barrier was calculated, so a member with no remark on a lower product may be only metastable too. Members can also differ in their cell, as each one's coverage shows, and unlike surfaces in their slab's thickness and in how fully they're ended."], "members": [{"member": "bare GaN(10-10)", "note": "1.0 per nm²; Ga bonded to the surface's N at 2.09 Å; the search also met a lower product of a reaction, at -2.71 eV in r²SCAN+rVV10; its class is unchecked against measurements", "r²SCAN+rVV10": -1.68, "rev-vdW-DF2": -1.36, "RPBE-D3": -1.31, "HSE06-D3": -1.79, "ωB97M-V": -1.75}, {"member": "GaN(10-10), with one F on each top Ga and one H on each top N", "note": "1.0 per nm²; Ga partly bonded to the surface's F at 2.29 Å; the search also met a lower product of a reaction, at -1.78 eV in r²SCAN+rVV10; its class is unchecked against measurements", "r²SCAN+rVV10": -0.87, "rev-vdW-DF2": -0.64, "RPBE-D3": -0.63, "HSE06-D3": -0.86, "ωB97M-V": -0.87}, {"member": "GaN(10-10), with one NH₂ on each top Ga and one H on each top N", "note": "1.0 per nm²; Ga bonded to the surface's N at 2.12 Å; its class is unchecked against measurements", "r²SCAN+rVV10": -1.18, "rev-vdW-DF2": -0.92, "RPBE-D3": -0.99, "HSE06-D3": -1.21, "ωB97M-V": -1.16}, {"member": "GaN(10-10), with one OH on each top Ga and one H on each top N", "note": "1.0 per nm²; Ga bonded to the surface's O at 2.07 Å; its class is unchecked against measurements", "r²SCAN+rVV10": -1.05, "rev-vdW-DF2": -0.8, "RPBE-D3": -0.75, "HSE06-D3": -1.04, "ωB97M-V": -1.02}], "agreement": {"margin": 0.05, "all methods": {"on_each_member's_sign": {"agree": 4, "disagree": 0}, "on_each_pair's_order": {"agree": 6, "disagree": 0}}, "rev-vdW-DF2 against r²SCAN+rVV10": {"on_each_member's_sign": {"agree": 4, "disagree": 0}, "on_each_pair's_order": {"agree": 6, "disagree": 0}, "mean_difference": 0.265, "mean_absolute_difference_as_percent_of_the_mean_size": 22.2, "mean_absolute_difference_in_changes_between_members_as_percent_of_their_mean_size": 10.9}, "RPBE-D3 against r²SCAN+rVV10": {"on_each_member's_sign": {"agree": 4, "disagree": 0}, "on_each_pair's_order": {"agree": 6, "disagree": 0}, "mean_difference": 0.275, "mean_absolute_difference_as_percent_of_the_mean_size": 23.0, "mean_absolute_difference_in_changes_between_members_as_percent_of_their_mean_size": 23.4}, "HSE06-D3 against r²SCAN+rVV10": {"on_each_member's_sign": {"agree": 4, "disagree": 0}, "on_each_pair's_order": {"agree": 6, "disagree": 0}, "mean_difference": -0.03, "mean_absolute_difference_as_percent_of_the_mean_size": 3.3, "mean_absolute_difference_in_changes_between_members_as_percent_of_their_mean_size": 15.6}, "ωB97M-V against r²SCAN+rVV10": {"on_each_member's_sign": {"agree": 4, "disagree": 0}, "on_each_pair's_order": {"agree": 6, "disagree": 0}, "mean_difference": -0.005, "mean_absolute_difference_as_percent_of_the_mean_size": 2.5, "mean_absolute_difference_in_changes_between_members_as_percent_of_their_mean_size": 12.5}}}]}